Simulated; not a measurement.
{"material": "Fm-3m SrS(100) on I-42m Cu₂CdSiTe₄(001)", "family": "junctions of semiconductors and insulators", "design": {"substrate": "Cu2CdSiTe4", "film": "SrS", "fit": 1}, "method": "One abrupt interface between two stoichiometric slabs in vacuum, at 0 K, with the film strained to the substrate. Indices are on the axes of each space group's standard setting. Each crystal was relaxed beforehand in r²SCAN+rVV10 in VASP. The learned potential PET-MAD ranked its faces and endings, and with D3 chose the arrangement, and but for magnetic metals and some other magnets set the film's thinning and inner displacements and each slab's far face, which DFT holds as they are. r²SCAN+rVV10 in our DFT code (PAW, 480 eV, dipole correction) relaxed up to 6 Å on each side of the interface, and the same atoms of each slab alone, for up to three pairs of endings. The values are those of the pair with the highest work of separation less the cost of its two cuts, which is the potential's less what the bare slabs gain in DFT. Band edges are those of the unstrained bulk crystals in HSE06, plus any spin–orbit shift from r²SCAN in VASP, lined up by the atoms' potentials in each slab's middle, and followed to the interface along any field there.", "check_against_measurements": {"summary": "The valence offsets were compared with published measurements on 103 pairs, whatever face was measured, and the conduction offsets on 40, many of them derived from measured gaps. They were 0.91 and 0.93 eV off (root mean square). Half of the valence offsets were within 0.38 eV, but 19 missed by over 1 eV, and the worst by 3.9 eV. Sorted afterwards, those with a face that is said to be made neutral by a partly filled plane, or with a warning of a field, did no better than predicting no change, and those with a gap of over 6 eV were about 1.2 eV off. The work and the dipole are unchecked. About a fifth of the library was added after this comparison: most of its magnets, ordered alloys and semimetals, every crystal of over 24 atoms, and those with Pr, Nd or a noble gas.", "properties": {"valence offset": {"bar": "missed, with a mean error in a change of 0.92 eV, against a bar of 0.35 and 1.76 for predicting no change", "least_change_taken_as_resolved": "0.95 eV"}, "conduction offset": {"bar": "missed, with a mean error in a change of 0.70 eV, against a bar of 0.35 and 1.42 for predicting no change", "least_change_taken_as_resolved": "0.95 eV"}}}, "warnings": ["Nothing tests how far the two crystals would react in time, or whether this interface could be grown. Other faces, endings or oxygen contents can give very different values."], "caution": "Some of these results are doubtful; see the notes after them.", "substrate": {"formula": "Cu2CdSiTe4", "space_group": "I-42m", "lattice_lengths_A": [6.119, 6.119, 11.788], "face": "(001)", "cells_in_the_ending": 1, "outer_planes_before_relaxing": "Cu, Te₂ at 1.4 Å, CdSi at 2.9 Å (the cut goes through a plane of Cu₂, and leaves it partly filled, with Cu)", "on_the_relaxed_bare_face": "each element's outermost atom lies at a depth of 0.0 Å for Cu, 0.0 Å for Te, 1.6 Å for Cd and 1.7 Å for Si", "hse06_gap_eV": 1.14, "r2scan_rvv10_gap_without_spin_orbit_coupling_eV": 0.75, "spin_orbit_coupling_included": true, "bare_ionisation_energy_eV": 4.86, "bare_electron_affinity_eV": 3.72}, "film": {"formula": "SrS", "space_group": "Fm-3m", "lattice_lengths_A": [6.025, 6.025, 6.025], "face": "(100)", "cells_in_the_ending": 1, "outer_planes_before_relaxing": "SrS, SrS at 3.0 Å", "on_the_relaxed_bare_face": "each element's outermost atom lies at a depth of 0.0 Å for S and 0.0 Å for Sr", "note": "The lattice lengths are the unstrained crystal's, and the bare levels the strained film's.", "hse06_gap_eV": 3.42, "r2scan_rvv10_gap_without_spin_orbit_coupling_eV": 2.86, "spin_orbit_coupling_included": true, "bare_ionisation_energy_eV": 5.21, "bare_electron_affinity_eV": 1.79}, "fit": "2 cells of SrS(100) on 1 of Cu₂CdSiTe₄(001), with [010] along [100], in 37.4 Å² and 56 atoms; the film is strained by +1.6% and +1.6% in the plane and −0.3% along its normal", "values": {"valence_offset_eV": -1.5, "conduction_offset_eV": 0.77, "work_of_separation_J_per_m2": 0.61, "shortest_distance_across_A": 2.25, "interface_dipole_eV": -1.15, "alignment": "straddling (type I), with the lower conduction edge in Cu₂CdSiTe₄ and the higher valence edge in Cu₂CdSiTe₄"}, "standard_errors": {}, "definitions": {"valence_offset_eV": "The film's valence edge less the substrate's.", "conduction_offset_eV": "The film's conduction edge less the substrate's.", "work_of_separation_J_per_m2": "The energy to part the interface into two relaxed slabs, with the film still strained.", "shortest_distance_across_A": "The shortest distance between an atom of the substrate and one of the film.", "interface_dipole_eV": "How far joining raises the film's levels against the substrate's, from where a common vacuum level puts them."}, "search": ["the learned potential PET-MAD, with D3's dispersion, relaxed 32 placings, and has a work of separation of 0.61 J/m² for this one", "Cu₂CdSiTe₄ ends, before relaxing and in one cell of its face, in Cu, Te₂ at 1.4 Å, CdSi at 2.9 Å (the cut goes through a plane of Cu₂, and leaves it partly filled, with Cu)", "SrS ends, before relaxing and in one cell of its face, in SrS, SrS at 3.0 Å"], "other_endings": [], "bonding": "shortest distance across 2.25 Å (S–Cu, the film's atom first); contacts within 1.17 times their covalent radii and 0.7 Å of both atoms' shortest: S–Cu 2.7 per nm² at 2.25 Å, Sr–Te 5.3 per nm² at 3.37–3.47 Å", "structure": {"cell_A": [[6.119, 0.0, 0.0], [0.0, 6.119, 0.0], [0.0, 0.0, 53.76]], "symbols": "Cu Te Te Cd Si Te Te Cu Cu Te Te Cd Si Te Te Cu Cu Te Te Cd Si Te Te Cu Cu Te Te Cd Si Te Te Cu Sr S Sr S Sr S Sr S Sr S Sr S Sr S Sr S Sr S Sr S Sr S Sr S", "substrate_atoms": 32, "positions_from_the_learned_potential_A": [[3.05, 0.03, 7.34], [1.2, 4.6, 7.35], [4.94, 1.54, 7.35], [3.05, 3.06, 8.89], [6.12, 0.0, 8.98], [4.69, 4.71, 10.55], [1.42, 1.41, 10.56], [6.12, 3.06, 11.91], [3.06, 6.12, 11.91], [4.46, 1.65, 13.26], [1.65, 4.46, 13.26], [6.12, 6.12, 14.85], [3.06, 3.06, 14.85], [1.65, 1.65, 16.44], [4.46, 4.46, 16.44], [3.06, 6.12, 17.8], [6.12, 3.06, 17.8], [1.4, 4.71, 19.16], [4.71, 1.4, 19.16], [3.06, 3.06, 20.75], [6.12, 6.12, 20.75], [4.71, 4.71, 22.34], [1.4, 1.4, 22.34], [6.12, 3.06, 23.69], [3.06, 6.12, 23.69], [4.46, 1.66, 25.05], [1.65, 4.46, 25.04], [6.09, 6.09, 26.62], [3.02, 3.05, 26.63], [1.77, 1.51, 28.2], [4.44, 4.45, 28.18], [5.84, 2.61, 29.29], [5.26, 2.15, 46.37], [2.2, 2.15, 46.42], [5.26, 5.21, 43.45], [5.26, 2.15, 43.43], [5.25, 2.15, 40.44], [5.25, 5.21, 40.44], [5.25, 5.21, 37.44], [5.25, 2.15, 37.44], [5.27, 2.15, 34.44], [5.24, 5.21, 34.43], [5.22, 5.21, 31.45], [5.29, 2.14, 31.43], [2.2, 5.21, 46.37], [5.26, 5.21, 46.42], [2.2, 2.15, 43.45], [2.2, 5.21, 43.43], [2.19, 5.21, 40.44], [2.19, 2.15, 40.44], [2.19, 2.15, 37.44], [2.19, 5.21, 37.44], [2.18, 5.21, 34.43], [2.21, 2.15, 34.45], [2.24, 2.16, 31.47], [2.14, 5.21, 31.53]], "relaxed_positions_A": [[3.05, 0.03, 7.34], [1.2, 4.6, 7.35], [4.94, 1.54, 7.35], [3.05, 3.06, 8.89], [6.12, 0.0, 8.98], [4.69, 4.71, 10.55], [1.42, 1.41, 10.56], [6.12, 3.06, 11.91], [3.06, 6.12, 11.91], [4.46, 1.65, 13.26], [1.65, 4.46, 13.26], [6.12, 6.12, 14.85], [3.06, 3.06, 14.85], [1.65, 1.65, 16.44], [4.46, 4.46, 16.44], [3.06, 6.12, 17.8], [6.12, 3.06, 17.8], [1.4, 4.71, 19.16], [4.71, 1.4, 19.16], [3.06, 3.06, 20.75], [6.12, 6.12, 20.75], [4.71, 4.71, 22.34], [1.4, 1.4, 22.34], [6.12, 3.06, 23.69], [3.06, 6.12, 23.69], [4.46, 1.65, 25.05], [1.65, 4.46, 25.03], [6.09, 6.08, 26.63], [3.02, 3.04, 26.63], [1.75, 1.52, 28.22], [4.43, 4.45, 28.19], [5.83, 2.61, 29.29], [5.26, 2.15, 46.38], [2.2, 2.16, 46.43], [5.26, 5.22, 43.46], [5.26, 2.16, 43.45], [5.26, 2.15, 40.45], [5.26, 5.21, 40.45], [5.26, 5.21, 37.45], [5.26, 2.15, 37.45], [5.27, 2.16, 34.47], [5.25, 5.21, 34.45], [5.23, 5.22, 31.48], [5.29, 2.14, 31.43], [2.2, 5.21, 46.38], [5.26, 5.21, 46.43], [2.21, 2.16, 43.46], [2.2, 5.22, 43.45], [2.2, 5.21, 40.45], [2.2, 2.15, 40.45], [2.2, 2.15, 37.45], [2.2, 5.21, 37.45], [2.19, 5.21, 34.45], [2.21, 2.15, 34.46], [2.24, 2.16, 31.49], [2.15, 5.21, 31.54]], "largest_force_eV_per_A": 0.027}, "notes_on_the_results": {"known_limit": "Our DFT code often warns that a k-mesh, which is shifted off Γ, lacks the crystal's symmetry. For 107 bulk crystals with that warning, the HSE06 gaps were within 0.1 eV of VASP's. Its effect on the slabs is untested. ", "warnings": ["Cu₂CdSiTe₄'s bare levels, and so the dipole, are those of its partly filled plane, and may be far from a real surface's. So may the line-up, where the crystals hardly bond.", "Alone, the slab of Cu₂CdSiTe₄ has rearranged, moving an atom of Cu by 1.3 Å. Its bare levels are that slab's, and the work is measured against it."]}, "run_times": ["structure search with the learned potential PET-MAD and D3 (56 atoms): 162 s on 16 vCPUs (Intel Xeon).", "r²SCAN+rVV10 potentials and edges of a bulk crystal in our DFT code, 2 runs (2 to 8 atoms): 4 to 8 s each on 16 vCPUs (AMD EPYC).", "HSE06 band edges of a bulk crystal in our DFT code, 2 runs (2 to 8 atoms): 4 to 15 s each on 16 vCPUs (AMD EPYC).", "r²SCAN+rVV10 relaxation of a slab in our DFT code, 3 runs (24 to 56 atoms): 19 to 468 s each on 16 vCPUs (Intel Xeon).", "r²SCAN+rVV10 single point of a slab in our DFT code, 3 runs (24 to 56 atoms): 13 to 57 s each on 16 vCPUs (Intel Xeon)."]}